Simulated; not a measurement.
{"film": "amorphous In–Ga–Zn oxide (In:Ga:Zn = 1:2:1)", "defect": "one H in an oxygen vacancy", "series": "Single H atoms in oxygen vacancies in amorphous In–Ga–Zn oxide (In:Ga:Zn = 1:2:1), from site to site", "method": "Plane-wave PAW DFT in our DFT code, at the one k-point (¼, ¼, ¼) and at the film's own fixed lattice. r²SCAN found the structures, with the middle of a smooth cutoff at 330 eV in the searches and then at 540 eV. HSE06, DD-PBE0 and HISS are single points at those structures, at 510 eV. DD-PBE0 has 1/ε∞ = 0.287 of exact exchange, by the film's calculated ε∞, and HISS is a double range-separated hybrid. An even number of electrons was relaxed without spin, and then tested for a lower magnetic state in r²SCAN, but in the hybrids only at saddles with a narrow gap. \"HSE06, relaxed\" is no single point, but has each structure converged again in HSE06. At each charge DFT relaxed starting structures about the site, and for a full shell that stayed there a learned potential proposed more. The lowest form at the site was taken, which needn't be the lowest in the cell. Where hops were searched, it then settled, step by step, into any lower minimum that it reaches with its electrons kept, either over less than 0.2 eV or, if that minimum is no hop away, by a way no higher than its lowest hop. Values are for the settled form unless they say otherwise. Only forms with the H on metal were searched, and a hydroxyl beside trapped electrons may lie lower. Further electrons count as the defect's if a metal within 4.2 Å of the H has a good share of them, so their trap may be a new bond beside it. Some starts at −1 moved metals or an O by 1 to 3 Å to make room for one, and how fast such a form arises is unknown. The learned potential followed up only the first round of those starts, and only where that gave a new or lower form. A hop moves an O or H by over 1.5 Å to another site, or changes what an H is bonded to. It keeps any trapped electrons at every minimum and saddle on its way, and in r²SCAN has a barrier back of at least 0.15 eV. Its barrier is r²SCAN's highest saddle over the start, with no zero-point energy or correction for images. Where it has several, those within 0.1 eV of that one were tested too, and some lower ones, as where its prefactor is large. Its rate adds the waiting time over any of them that lengthens the wait by a quarter or more in some method. An untested one may still be the slowest. A rate is along that one way, and counts no time in any minimum but the start. A hop's end may fall further. A single hop may be undone, so these aren't the activation energies of diffusion. Climbing-image nudged elastic bands (NEBs) ran towards the likeliest neighbouring minima. A saddle was sought at each hump, and any that converged was relaxed down both sides, until saddles, or NEBs with no hump, joined the two ends, or a few rounds had run. The lowest hops found are given, with each sort of end in turn. Rates are from harmonic transition-state theory with quantum modes and no thermal expansion, times Skodje and Truhlar's tunnelling factor for a parabolic barrier. A prefactor is one saddle's rate divided by exp(−barrier/kT), so it includes the zero-point energy, which the barrier leaves out. Every method's rate has r²SCAN's prefactor, in which any other mode within 15 cm⁻¹ of zero counts as 15. The modes are the whole cell's, at the lower cutoff. Structures and charges are r²SCAN's. In, Ga and Zn count as bonded to O within 2.65, 2.35 and 2.5 Å, and to H within 2.45, 2.2 and 2.25. A bond to O is broken or made if it passes that by 0.15 Å on both sides. Coordinates are in Å from the O, the vacant site, the H or the middle of two H.", "film's_making": "The film is modelled by 8 cubic, periodic and stoichiometric cells of 171 atoms, with no surface and no hydrogen of their own. A learned potential cooled each from a melt, at 10 K/ps from 1,900 to 700 K, at no pressure. r²SCAN relaxed the cells to zero pressure, though a cube keeps a shear stress of about 1 GPa, and aged them: it put a vacancy (neutral, and +2) or a proton at each O, or a hydride beside each metal atom, relaxed, undid that and relaxed again, and kept any form that was over 0.04 eV lower with no O–O or metal–metal bond. A wider search can still find lower ones. A sputtered or ALD film isn't made so, and its structure may differ.", "known_errors": "At 34 sites r²SCAN's search was repeated with twice the effort and another seed. Of their 50 lowest barriers, 37 stayed within 0.05 eV. The rest moved by a median of 24%, and three several-fold, mostly as the defect began in another form. At the full cutoff and with opposite finite differences, 12 hops' r²SCAN prefactors moved by 0.08 of a decade (root mean square; 20%), but the harmonic approximation itself wasn't tested. Converged again in cells eight times as large, in r²SCAN at the lower cutoff, 61 barriers moved by 0.10 eV (root mean square; 12% of their mean), and most where the defect rearranges the film widely. Nine more had saddles whose filled level lay over r²SCAN's conduction edge or within 0.3 eV of it, and at least four of those ionised. Even with their electrons kept at the defect, the nine fell by 25% on average (17% in HSE06 at those structures), and two by over 75%. At the same structures, 31 r²SCAN barriers differed in VASP by 0.05 eV (root mean square; 6%). Against the RPA at the same structures, 36 barriers of defects with H were on average 12% lower in r²SCAN, and 7 to 8% in HSE06 and DD-PBE0, while HISS's scattered by 12%. For 24 of bare vacancies, the root mean square difference was 5% in HSE06 and DD-PBE0, 10% in r²SCAN and 14% in HISS.", "lab_check": "We found no measured barrier or rate that is known to be this defect's, so these values are unchecked. Models of films' anneals and transistors' drift that were built on like calculations have missed their tests against measurements.", "cell": {"atoms": "In18 Ga36 Zn18 O99", "side_Å": 12.83, "film's_density_g/cm³": 5.66}, "site": "cell 3, site 106 (InGa2Zn), an O that was chosen at random, apart from its cell's others", "charges": [{"charge": "+1", "start": {"vacant_O_site_in_the_perfect_film": {"its_metals_(and_how_many_O_each_has)": "Ga at 1.84 Å (4 O), Ga at 2.06 Å (5 O), In at 2.10 Å (6 O), Zn at 2.25 Å (5 O)", "Bader_charge_e": -1.31, "electron's_potential_energy_over_the_mean_at_O_eV": -0.09}, "hydrogen_is": "H on metal", "hydrogen": [{"nearest_O_Å": 2.666, "its_metals": "Ga at 1.61 Å (3 O), In at 2.02 Å (5 O)", "Bader_charge_e": -0.47}]}, "search": "36 relaxations at neighbouring places, 20 NEBs and 24 saddles", "hops": [{"hop": "from H on metal to a hydroxyl", "saddles_on_the_way": 1, "H_moves_Å": [2.24], "film's_change": {"furthest_move": "Ga by 0.76 Å", "move_over_0.5_Å": "1 Ga", "bonds_broken": "1 Ga–O", "bonds_made": "1 Ga–O"}, "saddle": {"its_unstable_mode_moves_most": "H", "hydrogen": [{"nearest_O_Å": 1.569, "its_metals": "Ga at 1.66 Å (3 O), In at 2.41 Å (5 O)", "Bader_charge_e": -0.1}], "atoms_within_3.5_Å_of_the_moving_H_xyz": "H 0.00 0.00 0.00; O 1.33 0.01 -0.83; Ga 0.08 -0.50 1.58; In -2.30 -0.30 -0.68; O 1.46 -1.77 1.29; O -1.23 0.89 -2.15; In 0.22 -0.59 -2.65; O -1.20 -1.84 -1.68; O 0.89 0.73 2.66; Ga 2.90 -1.17 0.24; In 2.61 1.76 -0.51; O -1.14 3.07 0.37; O -0.69 -1.71 2.87; In -0.73 2.86 -1.84", "imaginary_wavenumber_cm⁻¹": 1134}, "end": {"hydrogen_is": "a hydroxyl", "hydrogen": [{"nearest_O_Å": 0.971, "next_O_Å": 2.46, "between_those_O_Å": 2.84, "nearest_O's_metals": "In at 2.22 Å (6 O), In at 2.27 Å (5 O)", "Bader_charge_e": 0.51}], "trapped_electrons": {"of_the_highest_filled_level": "Ga with 3 O has 22% (and gains 0.81 e), In with 5 O has 11% (and gains 0.36 e)", "closest_of_those_metals": "Ga–In at 2.90 Å, against 3.45 in the perfect film"}}, "end_over_the_start_eV": {"r²SCAN": -0.08, "HSE06": -0.17, "DD-PBE0": -0.15, "HISS": -0.07, "HSE06, relaxed": -0.17}, "barrier_eV": {"r²SCAN": 1.27, "HSE06": 1.36, "DD-PBE0": 1.42, "HISS": 1.6, "HSE06, relaxed": 1.36}, "barrier's_range_across_methods": {"eV": 0.34, "percent_of_their_mean": 24}, "zero-point_change_eV": -0.08, "rates": {"100 °C": {"prefactor_THz": 690.0, "log10_of_the_rate_per_second": {"r²SCAN": -2.2, "HSE06": -3.5, "DD-PBE0": -4.3, "HISS": -6.8, "HSE06, relaxed": -3.6}, "range_in_decades": 4.6, "H's_rate_over_D's": 2.9}, "250 °C": {"prefactor_THz": 280.0, "log10_of_the_rate_per_second": {"r²SCAN": 2.3, "HSE06": 1.4, "DD-PBE0": 0.8, "HISS": -1.0, "HSE06, relaxed": 1.3}, "range_in_decades": 3.3, "H's_rate_over_D's": 2.0}, "400 °C": {"prefactor_THz": 200.0, "log10_of_the_rate_per_second": {"r²SCAN": 4.8, "HSE06": 4.1, "DD-PBE0": 3.7, "HISS": 2.3, "HSE06, relaxed": 4.1}, "range_in_decades": 2.5, "H's_rate_over_D's": 1.7}}}, {"hop": "from H on metal to a hydroxyl", "saddles_on_the_way": 1, "H_moves_Å": [2.27], "film's_change": {"furthest_move": "Ga by 0.37 Å"}, "saddle": {"its_unstable_mode_moves_most": "H", "hydrogen": [{"nearest_O_Å": 1.4, "next_O_Å": 2.56, "between_those_O_Å": 3.11, "nearest_O's_metals": "Ga at 1.87 Å (4 O), Zn at 2.04 Å (4 O), Ga at 2.12 Å (6 O)", "its_metals": "Ga at 1.71 Å (3 O), Zn at 2.16 Å (4 O)", "Bader_charge_e": 0.03}], "atoms_within_3.5_Å_of_the_moving_H_xyz": "H 0.00 0.00 0.00; O 0.20 -0.89 1.07; Ga 1.25 0.71 -0.92; Zn -1.70 -1.27 0.42; O 1.79 1.74 0.56; O 2.40 -0.79 -0.70; O -0.82 2.36 1.35; Ga 1.69 -2.24 0.42; In -1.41 0.57 -2.42; Ga 0.30 -0.53 2.90; O -2.70 0.12 1.32; O -2.40 -1.17 -1.51; O 0.20 -3.00 -0.83; Ga -1.28 3.15 -0.22; O 2.02 1.20 -2.55", "imaginary_wavenumber_cm⁻¹": 1279}, "end": {"hydrogen_is": "a hydroxyl", "hydrogen": [{"nearest_O_Å": 0.996, "next_O_Å": 1.78, "between_those_O_Å": 2.76, "nearest_O's_metals": "Ga at 1.89 Å (4 O), Zn at 2.13 Å (4 O), Ga at 2.24 Å (6 O)", "Bader_charge_e": 0.61}], "trapped_electrons": {"of_the_highest_filled_level": "Ga with 3 O has 24% (and gains 0.77 e), In with 5 O has 14% (and gains 0.41 e)", "closest_of_those_metals": "Ga–In at 2.74 Å, against 3.45 in the perfect film"}}, "end_over_the_start_eV": {"r²SCAN": 0.3, "HSE06": 0.21, "DD-PBE0": 0.24, "HISS": 0.35, "HSE06, relaxed": 0.16}, "barrier_eV": {"r²SCAN": 1.42, "HSE06": 1.51, "DD-PBE0": 1.58, "HISS": 1.76, "HSE06, relaxed": 1.52}, "barrier's_range_across_methods": {"eV": 0.34, "percent_of_their_mean": 22}, "zero-point_change_eV": -0.08, "rates": {"100 °C": {"prefactor_THz": 390.0, "log10_of_the_rate_per_second": {"r²SCAN": -4.6, "HSE06": -5.9, "DD-PBE0": -6.7, "HISS": -9.1, "HSE06, relaxed": -5.9}, "range_in_decades": 4.6, "H's_rate_over_D's": 4.0}, "250 °C": {"prefactor_THz": 120.0, "log10_of_the_rate_per_second": {"r²SCAN": 0.4, "HSE06": -0.5, "DD-PBE0": -1.1, "HISS": -2.8, "HSE06, relaxed": -0.5}, "range_in_decades": 3.3, "H's_rate_over_D's": 2.2}, "400 °C": {"prefactor_THz": 82.0, "log10_of_the_rate_per_second": {"r²SCAN": 3.3, "HSE06": 2.6, "DD-PBE0": 2.1, "HISS": 0.8, "HSE06, relaxed": 2.5}, "range_in_decades": 2.5, "H's_rate_over_D's": 1.8}}}, {"hop": "H moves among the metals", "saddles_on_the_way": 1, "H_moves_Å": [3.56], "film's_change": {"furthest_move": "O by 2.33 Å", "move_over_0.5_Å": "5 O, 2 Ga and 1 In", "bonds_broken": "3 In–O and 2 Ga–O", "bonds_made": "3 In–O and 2 Ga–O"}, "saddle": {"its_unstable_mode_moves_most": "H", "hydrogen": [{"nearest_O_Å": 2.223, "its_metals": "Ga at 1.58 Å (4 O), Ga at 2.03 Å (4 O)", "Bader_charge_e": -0.43}], "atoms_within_3.5_Å_of_the_moving_H_xyz": "H 0.00 0.00 0.00; Ga -1.30 0.86 0.27; Ga 0.95 -1.77 0.26; O 0.50 -1.58 -1.48; O 1.64 -0.71 1.59; O -1.15 0.47 2.12; O -1.07 1.98 -1.23; O -2.67 -0.14 -0.77; In -1.61 -1.62 -1.96; In 0.77 0.76 2.85; O 1.75 1.79 -2.11; O 0.05 -2.98 1.54", "imaginary_wavenumber_cm⁻¹": 184}, "end": {"hydrogen_is": "H on metal", "hydrogen": [{"nearest_O_Å": 2.551, "its_metals": "Ga at 1.63 Å (3 O), In at 2.26 Å (5 O)", "Bader_charge_e": -0.48}]}, "end_over_the_start_eV": {"r²SCAN": 0.7, "HSE06": 0.56, "DD-PBE0": 0.49, "HISS": 0.31, "HSE06, relaxed": 0.55}, "barrier_eV": {"r²SCAN": 2.36, "HSE06": 2.36, "DD-PBE0": 2.35, "HISS": 2.38, "HSE06, relaxed": 2.35}, "barrier's_range_across_methods": {"eV": 0.03, "percent_of_their_mean": 1}, "zero-point_change_eV": 0.02, "rates": {"100 °C": {"prefactor_THz": 5.9, "log10_of_the_rate_per_second": {"r²SCAN": -19.1, "HSE06": -19.1, "DD-PBE0": -19.0, "HISS": -19.4, "HSE06, relaxed": -19.0}, "range_in_decades": 0.4, "H's_rate_over_D's": 1.1}, "250 °C": {"prefactor_THz": 7.1, "log10_of_the_rate_per_second": {"r²SCAN": -9.9, "HSE06": -9.9, "DD-PBE0": -9.8, "HISS": -10.1, "HSE06, relaxed": -9.8}, "range_in_decades": 0.3, "H's_rate_over_D's": 1.1}, "400 °C": {"prefactor_THz": 7.8, "log10_of_the_rate_per_second": {"r²SCAN": -4.8, "HSE06": -4.8, "DD-PBE0": -4.7, "HISS": -5.0, "HSE06, relaxed": -4.7}, "range_in_decades": 0.2, "H's_rate_over_D's": 1.1}}}]}], "note_on_the_runs": "A run of rough relaxations has up to four, with the time of all and the steps of the longest.", "run_times": ["rough r²SCAN relaxations of a search, in our DFT code, 9 runs (171 atoms): 265 to 715 s each on 8 vCPUs (AMD EPYC).", "rough r²SCAN bands, with their saddles and descents, in our DFT code, 20 runs (171 atoms): 260 to 2,319 s each on 8 vCPUs (AMD EPYC, Intel Xeon).", "r²SCAN saddle search and single point, in our DFT code, 3 runs (171 atoms): 262 to 296 s each on 8 vCPUs (AMD EPYC).", "single points in HSE06, DD-PBE0, HISS, with the search for lower states, in our DFT code, 6 runs (171 atoms): 44 to 86 s each on one H200.", "HSE06 saddle search and single point, in our DFT code, 3 runs (171 atoms): 28 to 34 s each on one H200.", "r²SCAN relaxation and single point, in our DFT code, 3 runs (171 atoms): 238 to 249 s each on 8 vCPUs (AMD EPYC).", "HSE06 relaxation and single point, in our DFT code, 3 runs (171 atoms): 23 to 29 s each on one H200.", "the whole cell's rough r²SCAN force constants, by finite differences, in our DFT code, 4 runs (171 atoms): 169 to 192 s each on one H200."]}